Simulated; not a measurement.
{"series": "Adsorption of CO on hydroxylated HfO₂, beyond DFT", "what_changes": "its form and face", "about": "These values are gathered from the members' own records, and the series may have further members that aren't given here. A pair of members is compared in the methods that have both. The methods disagree on it if two put it in opposite orders, each by more than any stated margin, and it's otherwise too close to tell if one is within that margin. Signs are counted likewise. A percentage is null where the mean size is within the margin. Agreement between methods doesn't show that they're right.", "quantities": [{"quantity": "adsorption energy, in eV", "methods_and_checks": ["Plane-wave PAW DFT, with one adsorbate in a periodic slab's cell. A learned potential proposed the poses, r²SCAN+rVV10 relaxed the best, and the other functionals took its lowest structure, which they relaxed again on metals and left as it was elsewhere, so another form may be lower in them. Each value is for the lowest structure found in which the adsorbate stays whole, counted from the clean slab and the free adsorbate, and is negative for binding. A member that reacted in every start, or in effect in its lowest structure, is missing. Reactions weren't searched for and no barrier was calculated, so a member with no remark on a lower product may be only metastable too. Members can also differ in their cell, as each one's coverage shows, and unlike surfaces in their slab's thickness and in how fully they're ended. The methods beyond DFT are single points on r²SCAN+rVV10's structures. The RPA takes the whole slab and PBEsol's orbitals, and rSE adds renormalised single excitations. A CCSD(T)-corrected value is RPA+rSE's on the slab, or failing that r²SCAN+rVV10's, plus CCSD(T)'s difference from it on a capped cluster."], "members": [{"member": "hydroxylated monoclinic HfO₂(-111), with 2.3 terminal OH and 2.3 bridging OH per nm²", "note": "0.8 per nm²; C bonded to the surface's Hf at 2.54 Å; in r²SCAN+rVV10 its class is unchecked against measurements; in RPA+rSE its class is unchecked against measurements", "RPA+rSE": -0.61, "RPA": -0.44, "r²SCAN+rVV10": -0.63, "rev-vdW-DF2": -0.54, "RPBE-D3": -0.44, "HSE06-D3": -0.59, "ωB97M-V": -0.58}, {"member": "amorphous HfO₂ with 6.7 OH per nm²", "note": "0.8 per nm²; C bonded to the surface's Hf at 2.58 Å, reaching below the outermost atoms; in r²SCAN+rVV10 its class is unchecked against measurements; in RPA+rSE its class is unchecked against measurements; a value beyond DFT has a doubt", "RPA+rSE": -0.47, "RPA": -0.25, "r²SCAN+rVV10": -0.48, "rev-vdW-DF2": -0.4, "RPBE-D3": -0.32, "HSE06-D3": -0.44, "ωB97M-V": -0.43}], "agreement": {"margin": 0.05, "all methods": {"on_each_member's_sign": {"agree": 2, "disagree": 0}, "on_each_pair's_order": {"agree": 1, "disagree": 0}}, "RPA against RPA+rSE": {"on_each_member's_sign": {"agree": 2, "disagree": 0}, "on_each_pair's_order": {"agree": 1, "disagree": 0}, "mean_difference": 0.195, "mean_absolute_difference_as_percent_of_the_mean_size": 36.1, "mean_absolute_difference_in_changes_between_members_as_percent_of_their_mean_size": 35.7}, "r²SCAN+rVV10 against RPA+rSE": {"on_each_member's_sign": {"agree": 2, "disagree": 0}, "on_each_pair's_order": {"agree": 1, "disagree": 0}, "mean_difference": -0.015, "mean_absolute_difference_as_percent_of_the_mean_size": 2.8, "mean_absolute_difference_in_changes_between_members_as_percent_of_their_mean_size": 7.1}, "rev-vdW-DF2 against RPA+rSE": {"on_each_member's_sign": {"agree": 2, "disagree": 0}, "on_each_pair's_order": {"agree": 1, "disagree": 0}, "mean_difference": 0.07, "mean_absolute_difference_as_percent_of_the_mean_size": 13.0, "mean_absolute_difference_in_changes_between_members_as_percent_of_their_mean_size": 0.0}, "RPBE-D3 against RPA+rSE": {"on_each_member's_sign": {"agree": 2, "disagree": 0}, "on_each_pair's_order": {"agree": 1, "disagree": 0}, "mean_difference": 0.16, "mean_absolute_difference_as_percent_of_the_mean_size": 29.6, "mean_absolute_difference_in_changes_between_members_as_percent_of_their_mean_size": 14.3}, "HSE06-D3 against RPA+rSE": {"on_each_member's_sign": {"agree": 2, "disagree": 0}, "on_each_pair's_order": {"agree": 1, "disagree": 0}, "mean_difference": 0.025, "mean_absolute_difference_as_percent_of_the_mean_size": 4.6, "mean_absolute_difference_in_changes_between_members_as_percent_of_their_mean_size": 7.1}, "ωB97M-V against RPA+rSE": {"on_each_member's_sign": {"agree": 2, "disagree": 0}, "on_each_pair's_order": {"agree": 1, "disagree": 0}, "mean_difference": 0.035, "mean_absolute_difference_as_percent_of_the_mean_size": 6.5, "mean_absolute_difference_in_changes_between_members_as_percent_of_their_mean_size": 7.1}}}]}